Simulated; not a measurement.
{"formula": "LaGdS3", "space_group": "Pnma", "property": "band gap", "method": {"name": "HSE06, without phonons or spin–orbit coupling", "program": "dft", "known_error": "In our tests on 150 semiconductors to which it gave 1 to 4 eV, HSE06 missed the measured gap by 0.3 eV on average, and was up to about 1 eV too narrow in ionic ones."}, "notes": ["Whether the gap is direct is judged in the zone of the magnetic cell, which is twice as large as the crystal's primitive cell and folds its bands.", "HSE06 with spin–orbit coupling isn't set up here for magnets.", "The remaining notes are on the crystal's structure and ground state.", "r²SCAN can choose the wrong magnetic order, or give one to a crystal that really has none."], "structure": {"cell": {"a": 7.502, "b": 4.079, "c": 15.554}, "sites": [["La", "4c", 0.1432, 0.25, 0.2008], ["Gd", "4c", 0.2693, 0.25, 0.9562], ["S", "4c", 0.0127, 0.25, 0.3952], ["S", "4c", 0.1506, 0.25, 0.784], ["S", "4c", 0.3725, 0.25, 0.5615]], "relaxed_in": "r²SCAN", "starting_structure": "a guess, made by putting other elements into another crystal's structure, and relaxing or resizing it with learned potentials"}, "values": {"band_gap_eV": 1.64, "gap_type": "direct", "least_direct_gap_eV": 1.64, "band_gap_with_spin_orbit_eV": null}, "ground_state": {"method": "r²SCAN", "program": "dft", "energy_above_hull_meV_per_atom": 0, "band_gap_eV": 1.22, "magnetic_order": "antiferromagnetic"}, "run_times": {"this_property": ["HSE06 single point with band energies (40 atoms, 6 k-points, bands at 3 k-points, spin-polarised): 2.6 min on 32 vCPUs (Intel Xeon).", "PBEsol+U single point (40 atoms, 4 k-points, spin-polarised): 28 s on 4 vCPUs (Intel Xeon).", "HSE06 single point (40 atoms, 6 k-points, spin-polarised): 66 s on 32 vCPUs (Intel Xeon).", "Together these used 2.0 vCPU-hours."]}}